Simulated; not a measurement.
{"formula": "YNiRhGe2", "space_group": "P4/nmm", "property": "plasma frequency and Fermi velocity", "method": {"name": "r²SCAN", "program": "The DFT code and BoltzTraP2 26.3.1", "known_error": "In our tests on 28 metals, its plasma frequencies missed the measured ones by 13% in the median and were mostly too high, most of all in the magnets Fe and FeSn, at 1.7 and 2.6 times the measured."}, "notes": ["BoltzTraP2 interpolated the bands from 312 irreducible k-points. The sums over the Fermi surface are at 300 K, without spin–orbit coupling. The plasma frequency is Drude's, unscreened. All electrons are taken to have one mean free path λ, which isn't calculated. Correlations that make electrons heavier are left out."], "values": {"plasma_frequency_eV": 4.03, "rms_fermi_velocity_1e5_m_per_s": 5.56, "resistivity_times_mean_free_path_1e-16_ohm_m2": 17.4, "lowest_plasma_frequency_eV": 2.46, "highest_plasma_frequency_eV": 4.61, "resistivity_times_mean_free_path_along_best_axis_1e-16_ohm_m2": 13.3, "resistivity_times_mean_free_path_along_worst_axis_1e-16_ohm_m2": 45.9}, "structure": {"origin_choice": 2, "cell": {"a": 4.104, "c": 9.764}, "sites": [["Y", "2c", 0.25, 0.25, 0.2594], ["Rh", "2a", 0.75, 0.25, 0], ["Ni", "2c", 0.25, 0.25, 0.622], ["Ge", "2b", 0.75, 0.25, 0.5], ["Ge", "2c", 0.25, 0.25, 0.8605]], "relaxed_in": "r²SCAN", "starting_structure": "a guess, made by putting other elements into a known structure and scaling its cell"}, "ground_state": {"method": "r²SCAN", "program": "dft", "energy_above_hull_meV_per_atom": 0, "magnetic_order": "none"}, "notes_on_the_results": {"notes": ["The plasma frequency is 4.61 eV in the ab plane and 2.46 along c, with a root mean square of 4.03. On their own k-mesh, these sums have 0.33 states per eV and atom at the Fermi level.", "The resistivity times λ is 13.3 × 10⁻¹⁶ Ω m² in the ab plane and 45.9 along c, with a harmonic mean of 17.4."]}, "run_times": {"this_property": ["r²SCAN single point with band energies (10 atoms, 256 k-points, bands at 56 k-points): 23 s on 4 vCPUs (Intel Xeon).", "r²SCAN single point with band energies, 4 runs (10 atoms, 256 k-points): from 17 s (bands at 135 k-points) to 41 s (bands at 320 k-points) on 16 vCPUs (Intel Xeon), summing to 96 s.", "BoltzTraP2, band interpolation and Boltzmann transport, 3 runs (10 atoms, 6 bands): from 3 s (56 irreducible k-points) to 5 s (312 irreducible k-points) on 4 vCPUs (AMD EPYC), summing to 13 s.", "Together these used 28 vCPU-minutes."]}}